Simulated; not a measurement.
{"property": "nucleation of a metal on a surface: a small cluster, flat against heaped", "metal": "Ir", "atoms": 4, "substrate": "monolayer WS₂", "series": ["Ir clusters on monolayer WS₂, by the number of atoms", "Clusters of 4 atoms on monolayer WS₂, by the metal", "Clusters of 4 Ir atoms, by the substrate"], "slab": "It's one free-standing layer. Its cell has 48 atoms.", "method": "Plane-wave PAW DFT, with a dipole correction, a 2×2 k-mesh and 0.03 eV of Gaussian smearing, from which the energies are extrapolated to none. r²SCAN+rVV10 (cutoff 570 eV) chose the structures. PBEsol (420 eV) and rev-vdW-DF2 (420 eV) relaxed those again wherever they give a value, with no wider search. Each of these has its own lattice constant. HSE06+D3(BJ) (420 eV) gives single points on r²SCAN+rVV10's structures. In the DFT code each final energy had a search for lower electronic states with collinear spins, which doesn't try every magnetic order. There is no spin–orbit, zero-point or thermal term, and no vibrations were calculated. The free atom is in each method's lowest state, which needn't be the real atom's.", "search": "The learned potentials PET-MAD-S v1.6.0 and PET-OMat-S v1.0.0 (with D3) and a third one relaxed 530 random, grown and altered starts, and any that split or came within 4.3 Å of its periodic image was dropped. r²SCAN+rVV10 at 450 eV on a 1×1 k-mesh shifted off Γ began to relax 21 of their low structures, and went on with 6, of which 3 had the full settings. A potential also chose some of the relaxations' steps, but every structure here ends on DFT's own forces (at most 0.06 eV/Å, or 0.08 in the other relaxed methods).", "definitions": "A cluster is heaped if an atom sits on top of others, or stands over 1.2 Å above one and clearly further from the slab, so an upright one counts. Any other is called flat, and can be tilted, puckered or even three-dimensional. Either may be a saddle. One under which a bond of the slab has parted counts apart, as reacted. Reactions, alloying and defects weren't searched for. But for their difference, the energies are of the lower of flat and heaped, and a positive binding is a gain.", "known_errors": "This method missed our own marks against measurements. In r²SCAN+rVV10, dimers' binding on metals had a median error of 47% (0.09 eV; always guessing the measured median gives 34%), too strong in 6 of 14, with the right sign in 10 of 11 changes over 0.1 eV. Lone atoms' binding, nearly all on metals, had a median error of 26% (0.53 eV; always guessing the measured median gives 15%), too strong in 21 of 26, with the right sign in 48 of 62 changes over 0.1 eV. Whether the flat cluster of six is the lower gave the observed wetting in 50 of 59 pairs, and wrongly said 'wets' in 9 and 'does not wet' in 0, while guessing that metals alone are wetted gets 50. No nitride, silica or passivated face was among these. A search of twice the effort from another seed, on 25 random pairs of this sort, ended over 0.1 eV lower for 8 of 129 structures and as much higher for 1 (by at most 1.2 eV, or 11% of that one's binding against free atoms). It found 6 forms that the first hadn't, and missed 3. With a denser mesh (and a metal one layer thicker) or a wider sheet, the binding per atom of 12 clusters of four against free atoms moved by at most 0.09 eV (2%). Heaped less flat moved by at most 0.11 eV (10% of its mean size), but for one case whose new search missed the lowest heap, by 2.0 eV.", "doubts": ["Some of these results are doubtful; see the notes after them."], "energies_eV": {"heaped less flat, for the whole cluster (positive if flat is lower)": {"r²SCAN+rVV10": -0.53, "PBEsol": -1.13, "rev-vdW-DF2": -0.86, "HSE06+D3(BJ)": -0.67}, "binding per atom, against lone adatoms": {"r²SCAN+rVV10": 1.46, "PBEsol": 1.39, "rev-vdW-DF2": 1.48, "HSE06+D3(BJ)": 1.29}, "binding of the last atom, against a lone adatom": {"r²SCAN+rVV10": 2.35, "PBEsol": 2.33, "rev-vdW-DF2": 2.47}, "energy per atom over the bulk metal": {"r²SCAN+rVV10": 3.32, "PBEsol": 3.24, "rev-vdW-DF2": 3.15}, "binding per atom, against free atoms": {"r²SCAN+rVV10": 4.26, "PBEsol": 5.13, "rev-vdW-DF2": 4.56, "HSE06+D3(BJ)": 4.03}, "binding against two clusters, of 2 and 2 atoms": {"r²SCAN+rVV10": 3.9, "PBEsol": 4.27, "rev-vdW-DF2": 4.16, "HSE06+D3(BJ)": 3.71}}, "agreement_on_the_sign": {"heaped less flat, for the whole cluster (positive if flat is lower)": "all 4 methods agree", "binding per atom, against lone adatoms": "all 4 methods agree"}, "structures_in_r²SCAN+rVV10": {"surface_cell_ang": [[12.68, 0.0], [6.34, 10.98]], "flat": {"shape": "planar", "raised_atoms": 0, "distances_between_neighbours_ang": [2.44, 2.47, 2.48, 2.51, 2.52], "each_atom's_nearest_in_the_slab_ang": ["S 2.20", "S 2.15", "S 2.20", "S 2.20"], "heights_over_the_clean_slab's_highest_atom_but_H_ang": [2.13, 2.12, 2.13, 2.12], "largest_move_of_a_slab_atom_but_H_ang": 0.08, "bader_charge_e": 0.21, "atoms'_Hirshfeld_moments_muB": [1.1, 0.4, 1.1, 1.0], "moment_of_the_cell_muB": 4.0, "highest_filled_and_lowest_empty_level_on_the_mesh_from_the_vacuum_eV": [-4.98, -4.48], "binding_within_the_cluster_lifted_off_and_frozen_eV": 12.39, "binding_of_that_frozen_cluster_to_the_slab_eV": 4.13, "distance_to_its_periodic_image_ang": 9.2, "atoms_from_its_middle_ang": ["Ir -1.22 -0.02 0.01", "Ir 0.01 -2.16 0.00", "Ir 1.21 -0.01 0.00", "Ir 0.00 2.19 -0.01"], "nearest_slab_atoms_ang": ["S 0.01 -2.66 -2.10", "S 0.01 2.85 -2.10", "S 1.66 0.13 -2.15", "S -1.66 0.13 -2.14"]}, "heaped": {"shape": "three-dimensional", "raised_atoms": 1, "distances_between_neighbours_ang": [2.43, 2.47, 2.48, 2.49, 2.54, 3.02], "each_atom's_nearest_in_the_slab_ang": ["S 2.21, S 2.29, S 2.40", "S 2.26", "S 2.26, S 2.40", "S 3.56"], "heights_over_the_clean_slab's_highest_atom_but_H_ang": [1.26, 2.07, 1.75, 3.43], "largest_move_of_a_slab_atom_but_H_ang": 0.18, "bader_charge_e": 0.31, "atoms'_Hirshfeld_moments_muB": [0.0, 0.0, 0.0, 0.0], "moment_of_the_cell_muB": 0.0, "highest_filled_and_lowest_empty_level_on_the_mesh_from_the_vacuum_eV": [-4.67, -4.07], "binding_within_the_cluster_lifted_off_and_frozen_eV": 11.85, "binding_of_that_frozen_cluster_to_the_slab_eV": 5.2, "distance_to_its_periodic_image_ang": 10.0, "atoms_from_its_middle_ang": ["Ir 0.60 1.35 -0.87", "Ir -1.46 0.09 -0.06", "Ir 0.24 -1.61 -0.38", "Ir 0.62 0.17 1.31"], "nearest_slab_atoms_ang": ["S 0.80 -0.40 -2.20", "S -2.35 -0.19 -2.12", "S -0.90 2.58 -2.08", "S 2.35 2.48 -2.05", "S -0.71 -2.94 -2.14", "W 0.78 1.59 -3.70", "S 2.37 -2.99 -2.16"]}}, "states_in_HSE06+D3(BJ)": {"flat": {"moment_of_the_cell_muB": 4.0, "highest_filled_and_lowest_empty_level_on_the_mesh_from_the_vacuum_eV": [-5.11, -4.12]}, "heaped": {"moment_of_the_cell_muB": 0.0, "highest_filled_and_lowest_empty_level_on_the_mesh_from_the_vacuum_eV": [-4.91, -3.71]}, "clean slab": {"band_edges_from_the_vacuum_on_a_3x3_mesh_through_Gamma_eV": [-6.12, -3.79]}, "D3's_part_of_heaped_less_flat_which_can_jump_with_coordination_eV": 0.01}, "lone_adatom": {"binding_against_the_free_atom_eV": {"r²SCAN+rVV10": 2.8, "PBEsol": 3.74, "rev-vdW-DF2": 3.09, "HSE06+D3(BJ)": 2.74}, "in_r²SCAN+rVV10": {"each_atom's_nearest_in_the_slab_ang": ["S 2.22, S 2.24, S 2.24"], "heights_over_the_clean_slab's_highest_atom_but_H_ang": [1.14], "largest_move_of_a_slab_atom_but_H_ang": 0.17, "bader_charge_e": 0.15, "atoms'_Hirshfeld_moments_muB": [0.6], "moment_of_the_cell_muB": 1.0, "highest_filled_and_lowest_empty_level_on_the_mesh_from_the_vacuum_eV": [-5.17, -4.82]}}, "free_atom's_unpaired_electrons": {"r²SCAN+rVV10": 3.0, "PBEsol": 3.0, "rev-vdW-DF2": 3.0, "HSE06+D3(BJ)": 3.0}, "bulk_metal_cohesive_energy_eV": {"r²SCAN+rVV10": 7.58, "PBEsol": 8.38, "rev-vdW-DF2": 7.71}, "clean_slab_in_r²SCAN+rVV10": {"band_edges_from_the_vacuum_on_a_3x3_mesh_through_Gamma_eV": [-5.95, -3.98]}, "other_runs": "Those of the lone adatom, the clean slab and the other references are in this pair's record of two atoms, and each smaller cluster's in its own.", "notes_on_the_results": {"doubts": ["With 2 Ir a reacted structure lies lower in r²SCAN+rVV10, so the intact ones that the energies use are only metastable."]}, "run_times": ["relaxations with a learned potential, and not DFT, 5 runs (52 atoms): 1 to 22 s each on one shared H100.", "search for a cluster's structures on the learned potential PET-MAD-S v1.6.0 (52 atoms): 196 s on 8 vCPUs (AMD EPYC).", "search for a cluster's structures on the learned potential PET-OMat-S v1.0.0 (52 atoms): 189 s on 8 vCPUs (AMD EPYC).", "r²SCAN+rVV10 points of a first look at a cluster, in the DFT code, 9 runs (52 atoms): 93 to 325 s each on 8 vCPUs (AMD EPYC, Intel Xeon).", "r²SCAN+rVV10 points of a first look at a cluster (first steps chosen on PET-MAD-S v1.6.0, corrected to them), in the DFT code, 7 runs (52 atoms): 106 to 251 s each on 8 vCPUs (AMD EPYC, Intel Xeon).", "r²SCAN+rVV10 points of a first look at a cluster (first steps chosen on PET-OMat-S v1.0.0, corrected to them), in the DFT code, 5 runs (52 atoms): 118 to 244 s each on 8 vCPUs (AMD EPYC, Intel Xeon).", "r²SCAN+rVV10 points that relax a cluster (first steps chosen on PET-MAD-S v1.6.0, corrected to them), in the DFT code, 2 runs (52 atoms): 79 to 137 s each on 8 vCPUs (AMD EPYC).", "r²SCAN+rVV10 points that relax a cluster, in the DFT code, 3 runs (52 atoms): 20 to 134 s each on 8 vCPUs (AMD EPYC, Intel Xeon).", "r²SCAN+rVV10 points that relax a cluster (first steps chosen on PET-OMat-S v1.0.0, corrected to them), in the DFT code (52 atoms): 138 s on 8 vCPUs (AMD EPYC).", "r²SCAN+rVV10 points that relax a cluster, with the search for lower states (first steps chosen on PET-MAD-S v1.6.0, corrected to them), in the DFT code (52 atoms): 558 s on 16 vCPUs (Intel Xeon).", "r²SCAN+rVV10 points that relax a cluster, with the search for lower states, in the DFT code, 2 runs (52 atoms): 346 to 1,526 s each on 16 vCPUs (AMD EPYC, Intel Xeon).", "PBEsol points that relax a cluster, with the search for lower states (first steps chosen on PET-MAD-S v1.6.0, corrected to them), in the DFT code (52 atoms): 576 s on 16 vCPUs (Intel Xeon).", "rev-vdW-DF2 points that relax a cluster, with the search for lower states (first steps chosen on PET-MAD-S v1.6.0, corrected to them), in the DFT code (52 atoms): 323 s on 16 vCPUs (AMD EPYC).", "HSE06+D3(BJ) single point of a cluster on its slab, with the search for lower states, in the DFT code, 2 runs (52 atoms): 79 to 84 s each on one H200.", "r²SCAN+rVV10 single points of a cluster lifted off its slab, with the search for lower states, in the DFT code, 2 runs (4 atoms): 333 to 938 s each on 8 vCPUs (AMD EPYC).", "PBEsol points that relax a cluster, with the search for lower states, in the DFT code (52 atoms): 290 s on 16 vCPUs (Intel Xeon).", "rev-vdW-DF2 points that relax a cluster, with the search for lower states, in the DFT code (52 atoms): 103 s on 16 vCPUs (AMD EPYC)."]}